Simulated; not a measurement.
{"material": "Pnma BaSi₂O₅(100) on I4/mmm La₂O₂Te(101)", "family": "junctions of semiconductors and insulators", "design": {"substrate": "La2O2Te", "film": "BaSi2O5", "fit": 1}, "method": "One abrupt interface between two stoichiometric slabs in vacuum, at 0 K, with the film strained to the substrate. Indices are on the axes of each space group's standard setting. Each crystal was relaxed beforehand in r²SCAN+rVV10 in VASP. The learned potential PET-MAD ranked its faces and endings, and with D3 chose the arrangement, and but for magnetic metals and some other magnets set the film's thinning and inner displacements and each slab's far face, which DFT holds as they are. r²SCAN+rVV10 in our DFT code (PAW, 480 eV, dipole correction) relaxed up to 6 Å on each side of the interface, and the same atoms of each slab alone, for up to three pairs of endings. The values are those of the pair with the highest work of separation less the cost of its two cuts, which is the potential's less what the bare slabs gain in DFT. Band edges are those of the unstrained bulk crystals in HSE06, plus any spin–orbit shift from r²SCAN in VASP, lined up by the atoms' potentials in each slab's middle, and followed to the interface along any field there.", "check_against_measurements": {"summary": "The valence offsets were compared with published measurements on 103 pairs, whatever face was measured, and the conduction offsets on 40, many of them derived from measured gaps. They were 0.91 and 0.93 eV off (root mean square). Half of the valence offsets were within 0.38 eV, but 19 missed by over 1 eV, and the worst by 3.9 eV. Sorted afterwards, those with a face that is said to be made neutral by a partly filled plane, or with a warning of a field, did no better than predicting no change, and those with a gap of over 6 eV were about 1.2 eV off. The work and the dipole are unchecked. About a fifth of the library was added after this comparison: most of its magnets, ordered alloys and semimetals, every crystal of over 24 atoms, and those with Pr, Nd or a noble gas.", "properties": {"valence offset": {"bar": "missed, with a mean error in a change of 0.92 eV, against a bar of 0.35 and 1.76 for predicting no change", "least_change_taken_as_resolved": "0.95 eV"}, "conduction offset": {"bar": "missed, with a mean error in a change of 0.70 eV, against a bar of 0.35 and 1.42 for predicting no change", "least_change_taken_as_resolved": "0.95 eV"}}}, "known_limit": "Our DFT code often warns that a k-mesh, which is shifted off Γ, lacks the crystal's symmetry. For 107 bulk crystals with that warning, the HSE06 gaps were within 0.1 eV of VASP's. Its effect on the slabs is untested.", "warnings": ["Only those faces of BaSi₂O₅ that have small cells were tried, so it may have one of lower energy.", "Nothing tests how far the two crystals would react in time, or whether this interface could be grown. Other faces, endings or oxygen contents can give very different values."], "substrate": {"formula": "La2O2Te", "space_group": "I4/mmm", "lattice_lengths_A": [4.113, 4.113, 13.07], "face": "(101)", "cells_in_the_ending": 1, "outer_planes_before_relaxing": "La, O at 0.4 Å, Te at 1.3 Å, O at 2.3 Å", "on_the_relaxed_bare_face": "each element's outermost atom lies at a depth of 0.0 Å for La, 0.1 Å for O and 1.1 Å for Te", "hse06_gap_eV": 2.62, "r2scan_rvv10_gap_without_spin_orbit_coupling_eV": 2.46, "spin_orbit_coupling_included": true, "bare_ionisation_energy_eV": 2.98, "bare_electron_affinity_eV": 0.37}, "film": {"formula": "BaSi2O5", "space_group": "Pnma", "lattice_lengths_A": [13.518, 7.658, 4.581], "face": "(100)", "cells_in_the_ending": 1, "outer_planes_before_relaxing": "Ba, O₂ at 0.6 Å, Si₂O at 1.8 Å, O₂ at 2.4 Å", "on_the_relaxed_bare_face": "each element's outermost atom lies at a depth of 0.0 Å for Ba, 0.3 Å for O and 1.5 Å for Si", "note": "The lattice lengths are the unstrained crystal's, and the bare levels the strained film's.", "hse06_gap_eV": 6.68, "r2scan_rvv10_gap_without_spin_orbit_coupling_eV": 5.45, "spin_orbit_coupling_included": true, "bare_ionisation_energy_eV": 6.43, "bare_electron_affinity_eV": -0.25}, "fit": "3 cells of BaSi₂O₅(100) on 4 of La₂O₂Te(101), with [011] along [13-1], in 112.7 Å² and 244 atoms; the film is strained by +4.1% and +2.9% in the plane and −2.6% along its normal", "values": {"valence_offset_eV": -3.88, "conduction_offset_eV": 0.19, "work_of_separation_J_per_m2": 0.76, "shortest_distance_across_A": 2.44, "interface_dipole_eV": -0.43, "alignment": "straddling (type I), with the lower conduction edge in La₂O₂Te and the higher valence edge in La₂O₂Te"}, "standard_errors": {}, "definitions": {"valence_offset_eV": "The film's valence edge less the substrate's.", "conduction_offset_eV": "The film's conduction edge less the substrate's.", "work_of_separation_J_per_m2": "The energy to part the interface into two relaxed slabs, with the film still strained.", "shortest_distance_across_A": "The shortest distance between an atom of the substrate and one of the film.", "interface_dipole_eV": "How far joining raises the film's levels against the substrate's, from where a common vacuum level puts them."}, "search": ["the learned potential PET-MAD, with D3's dispersion, relaxed 32 placings, and has a work of separation of 0.80 J/m² for this one", "La₂O₂Te ends, before relaxing and in one cell of its face, in La, O at 0.4 Å, Te at 1.3 Å, O at 2.3 Å", "BaSi₂O₅ ends, before relaxing and in one cell of its face, in Ba, O₂ at 0.6 Å, Si₂O at 1.8 Å, O₂ at 2.4 Å"], "other_endings": [], "bonding": "shortest distance across 2.44 Å (O–La, the film's atom first); contacts within 1.17 times their covalent radii and 0.7 Å of both atoms' shortest: O–La 3.5 per nm² at 2.44–2.59 Å, Ba–O 1.8 per nm² at 2.52–2.65 Å, Ba–Te 0.9 per nm² at 3.67 Å", "structure": {"cell_A": [[-6.17, 6.851, 0.0], [-10.283, -6.851, 0.0], [0.0, 0.0, 51.2]], "symbols": "La O Te O La La O Te O La La O Te O La La O Te O La La O Te O La La O Te O La La O Te O La La O Te O La La O Te O La La O Te O La La O Te O La La O Te O La La O Te O La La O Te O La La O Te O La La O Te O La La O Te O La La O Te O La La O Te O La La O Te O La Ba O O O Si Si O O O O Si Si O O O Ba Ba O O O Si Si O O O O Si Si O O O Ba Ba O O O Si Si O O O O Si Si O O O Ba Ba O O O Si Si O O O O Si Si O O O Ba Ba O O O Si Si O O O O Si Si O O O Ba Ba O O O Si Si O O O O Si Si O O O Ba Ba O O O Si Si O O O O Si Si O O O Ba Ba O O O Si Si O O O O Si Si O O O Ba Ba O O O Si Si O O O O Si Si O O O Ba", "substrate_atoms": 100, "positions_from_the_learned_potential_A": [[-12.34, 0.4, 6.5], [-10.28, 1.4, 6.64], [-6.17, -2.04, 7.56], [-12.34, 1.13, 8.6], [-10.28, 2.3, 8.85], [-4.11, -0.61, 10.24], [-10.28, 0.58, 10.54], [-6.17, -3.15, 11.51], [-4.11, -0.03, 12.49], [-10.28, 1.11, 12.85], [-4.11, -1.79, 14.09], [-6.17, -0.65, 14.45], [-12.34, 2.47, 15.43], [-4.11, -1.26, 16.41], [-6.17, -0.12, 16.77], [-10.28, 3.83, 18.02], [-6.17, -1.88, 18.38], [-12.34, 1.23, 19.36], [-4.12, -2.47, 20.31], [-6.18, -1.31, 20.64], [-10.33, 2.62, 21.97], [-6.19, -3.06, 22.2], [-12.45, 0.14, 23.29], [-10.31, 3.47, 24.14], [-6.13, -2.3, 24.41], [-8.23, 0.4, 6.5], [-6.17, 1.4, 6.64], [-8.23, 4.81, 7.56], [-8.23, 1.13, 8.6], [-6.17, 2.3, 8.85], [-6.17, 6.24, 10.24], [-6.17, 0.58, 10.54], [-8.23, 3.7, 11.51], [-6.17, 6.82, 12.49], [-6.17, 1.11, 12.85], [-6.17, 5.06, 14.09], [-2.06, -0.65, 14.45], [-8.23, 2.47, 15.43], [-6.17, 5.59, 16.41], [-2.06, -0.12, 16.77], [-6.17, 3.83, 18.02], [-8.23, 4.97, 18.38], [-8.23, 1.23, 19.36], [-6.17, 4.36, 20.32], [-2.06, -1.32, 20.65], [-6.2, 2.64, 22.0], [-8.26, 3.79, 22.21], [-8.2, 0.15, 23.23], [-6.26, 3.34, 24.26], [-8.35, 4.48, 24.4], [-4.11, 0.4, 6.5], [-2.06, 1.4, 6.64], [-14.39, -2.04, 7.56], [-4.11, 1.13, 8.6], [-12.34, -4.55, 8.85], [-12.34, -0.61, 10.24], [-2.06, 0.58, 10.54], [-4.11, 3.7, 11.51], [-12.34, -0.03, 12.49], [-2.06, 1.11, 12.85], [-12.34, -1.79, 14.09], [-14.4, -0.65, 14.45], [-4.11, 2.47, 15.43], [-12.34, -1.26, 16.41], [-14.4, -0.12, 16.77], [-12.34, -3.02, 18.02], [-14.4, -1.88, 18.38], [-4.11, 1.23, 19.36], [-12.33, -2.5, 20.32], [-14.38, -1.35, 20.7], [-12.23, -4.22, 22.01], [-4.08, 3.7, 22.27], [-4.14, 0.21, 23.42], [-12.2, -3.37, 24.19], [-4.0, 4.16, 24.49], [-10.28, -6.45, 6.5], [-8.23, -5.45, 6.64], [-10.28, -2.04, 7.56], [-10.28, -5.72, 8.6], [-8.23, -4.55, 8.85], [-8.23, -0.61, 10.24], [-14.4, 0.58, 10.54], [-10.28, -3.15, 11.51], [-8.23, -0.03, 12.49], [-14.4, 1.11, 12.85], [-8.23, -1.79, 14.09], [-10.28, -0.65, 14.45], [-10.28, -4.38, 15.43], [-8.23, -1.26, 16.41], [-10.28, -0.12, 16.77], [-8.23, -3.02, 18.02], [-10.28, -1.88, 18.38], [-10.28, -5.62, 19.36], [-8.23, -2.46, 20.3], [-10.29, -1.3, 20.63], [-8.26, -4.17, 22.04], [-10.26, -2.98, 22.22], [-16.38, -0.02, 23.34], [-8.26, -3.27, 24.23], [-10.34, -2.02, 24.43], [-2.63, 2.08, 44.7], [-13.79, -2.35, 44.43], [-10.85, -3.25, 44.44], [-5.57, 5.99, 43.46], [-7.17, 6.15, 43.21], [-14.43, -1.61, 43.2], [-4.47, 1.86, 42.72], [-1.23, 0.87, 42.73], [-4.38, 4.32, 41.84], [-7.48, 5.25, 41.86], [-11.31, -5.03, 41.41], [-4.1, 2.77, 41.4], [-2.47, 2.59, 41.21], [-4.87, 2.41, 40.07], [-8.12, 3.39, 40.08], [-5.75, 5.44, 39.57], [-2.79, 1.58, 38.39], [-13.95, -2.25, 37.9], [-10.7, -3.22, 37.88], [-6.07, 4.36, 36.82], [-7.48, 5.18, 36.57], [-4.45, 4.26, 36.57], [-4.13, 2.71, 36.12], [-11.35, -5.07, 36.11], [-14.43, -1.64, 35.27], [-7.21, 6.13, 35.26], [-1.36, 0.83, 34.81], [-4.4, 1.75, 34.81], [-2.99, 0.93, 34.57], [-4.87, 2.49, 33.5], [-8.12, 3.46, 33.48], [-5.87, 5.01, 32.99], [-2.66, 2.01, 31.81], [-14.1, -2.39, 31.34], [-10.7, -3.27, 31.29], [-5.66, 6.06, 30.17], [-1.13, -0.65, 30.05], [-14.51, -1.61, 30.04], [-4.42, 1.7, 29.07], [-1.43, 0.89, 29.57], [-4.5, 4.32, 28.73], [-7.74, 5.26, 28.78], [-11.36, -4.95, 28.31], [-3.95, 2.91, 28.09], [-12.62, -3.92, 28.2], [-4.54, 2.91, 26.61], [-7.93, 3.66, 26.77], [-5.93, 5.71, 26.86], [-4.0, -2.49, 44.7], [-4.88, -0.07, 44.43], [-1.94, -0.96, 44.44], [-6.94, 1.42, 43.46], [-8.54, 1.58, 43.21], [-5.52, 0.67, 43.2], [-5.84, -2.71, 42.72], [-8.77, 3.15, 42.73], [-5.75, -0.25, 41.84], [-8.85, 0.68, 41.86], [-8.57, 4.11, 41.41], [-5.47, -1.8, 41.4], [-3.84, -1.97, 41.21], [-6.24, -2.15, 40.07], [-9.49, -1.18, 40.08], [-7.12, 0.87, 39.57], [-10.33, 3.86, 38.39], [-5.04, 0.04, 37.9], [-1.78, -0.93, 37.88], [-7.45, -0.21, 36.82], [-8.85, 0.61, 36.57], [-5.82, -0.31, 36.57], [-5.5, -1.86, 36.12], [-8.61, 4.07, 36.11], [-5.52, 0.64, 35.27], [-8.58, 1.56, 35.26], [-8.9, 3.11, 34.81], [-5.77, -2.82, 34.81], [-10.53, 3.22, 34.57], [-6.24, -2.08, 33.5], [-9.5, -1.11, 33.48], [-7.25, 0.44, 32.99], [-4.03, -2.56, 31.81], [-5.12, -0.04, 30.98], [-1.87, -0.98, 31.39], [-6.93, 1.52, 29.71], [-8.57, 1.45, 29.63], [-5.55, 0.64, 29.63], [-5.78, -2.76, 29.41], [-9.01, 3.0, 29.23], [-5.81, -0.36, 28.33], [-8.87, 0.53, 28.28], [-8.71, 4.12, 28.09], [-5.54, -1.94, 28.02], [-3.94, -2.04, 27.68], [-6.43, -2.43, 26.79], [-9.7, -1.56, 26.72], [-6.68, 1.42, 26.17], [-11.55, -0.2, 44.7], [-12.42, 2.22, 44.43], [-9.48, 1.32, 44.44], [-8.31, -3.15, 43.46], [-9.91, -2.99, 43.21], [-6.89, -3.9, 43.2], [-13.38, -0.43, 42.72], [-10.14, -1.42, 42.73], [-13.29, 2.03, 41.84], [-10.22, -3.89, 41.86], [-9.94, -0.46, 41.41], [-13.01, 0.48, 41.4], [-11.38, 0.31, 41.21], [-13.78, 0.13, 40.07], [-10.86, -5.75, 40.08], [-8.49, -3.7, 39.57], [-11.7, -0.7, 38.39], [-12.58, 2.32, 37.9], [-9.32, 1.35, 37.88], [-8.82, -4.78, 36.82], [-10.22, -3.96, 36.57], [-13.36, 1.97, 36.57], [-13.04, 0.42, 36.12], [-9.98, -0.5, 36.11], [-6.89, -3.92, 35.27], [-9.95, -3.0, 35.26], [-10.28, -1.45, 34.81], [-13.31, -0.53, 34.81], [-11.9, -1.35, 34.57], [-13.78, 0.21, 33.5], [-10.87, -5.67, 33.48], [-8.62, -4.13, 32.99], [-11.57, -0.28, 31.81], [-12.36, 2.26, 31.29], [-9.23, 1.03, 31.0], [-8.21, -3.21, 30.31], [-9.82, -3.0, 30.01], [-6.78, -3.93, 29.98], [-13.33, -0.54, 29.64], [-10.06, -1.5, 29.42], [-13.17, 1.89, 28.72], [-10.09, -4.04, 28.77], [-9.99, -0.66, 28.01], [-12.98, 0.31, 28.28], [-11.42, 0.1, 27.93], [-13.97, 0.01, 27.09], [-10.92, -5.69, 27.0], [-8.53, -4.34, 26.53]], "relaxed_positions_A": [[-12.34, 0.4, 6.5], [-10.28, 1.4, 6.64], [-6.17, -2.04, 7.56], [-12.34, 1.13, 8.6], [-10.28, 2.3, 8.85], [-4.11, -0.61, 10.24], [-10.28, 0.58, 10.54], [-6.17, -3.15, 11.51], [-4.11, -0.03, 12.49], [-10.28, 1.11, 12.85], [-4.11, -1.79, 14.09], [-6.17, -0.65, 14.45], [-12.34, 2.47, 15.43], [-4.11, -1.26, 16.41], [-6.17, -0.12, 16.77], [-10.28, 3.83, 18.02], [-6.17, -1.88, 18.38], [-12.34, 1.23, 19.36], [-4.12, -2.47, 20.33], [-6.18, -1.31, 20.64], [-10.33, 2.6, 21.97], [-6.2, -3.07, 22.23], [-12.43, 0.12, 23.27], [-10.32, 3.45, 24.17], [-6.14, -2.32, 24.42], [-8.23, 0.4, 6.5], [-6.17, 1.4, 6.64], [-8.23, 4.81, 7.56], [-8.23, 1.13, 8.6], [-6.17, 2.3, 8.85], [-6.17, 6.24, 10.24], [-6.17, 0.58, 10.54], [-8.23, 3.7, 11.51], [-6.17, 6.82, 12.49], [-6.17, 1.11, 12.85], [-6.17, 5.06, 14.09], [-2.06, -0.65, 14.45], [-8.23, 2.47, 15.43], [-6.17, 5.59, 16.41], [-2.06, -0.12, 16.77], [-6.17, 3.83, 18.02], [-8.23, 4.97, 18.38], [-8.23, 1.23, 19.36], [-6.17, 4.36, 20.34], [-2.06, -1.32, 20.65], [-6.19, 2.63, 22.0], [-8.25, 3.78, 22.25], [-8.19, 0.15, 23.23], [-6.26, 3.33, 24.33], [-8.35, 4.46, 24.42], [-4.11, 0.4, 6.5], [-2.06, 1.4, 6.64], [-14.39, -2.04, 7.56], [-4.11, 1.13, 8.6], [-12.34, -4.55, 8.85], [-12.34, -0.61, 10.24], [-2.06, 0.58, 10.54], [-4.11, 3.7, 11.51], [-12.34, -0.03, 12.49], [-2.06, 1.11, 12.85], [-12.34, -1.79, 14.09], [-14.4, -0.65, 14.45], [-4.11, 2.47, 15.43], [-12.34, -1.26, 16.41], [-14.4, -0.12, 16.77], [-12.34, -3.02, 18.02], [-14.4, -1.88, 18.38], [-4.11, 1.23, 19.36], [-12.34, -2.51, 20.34], [-14.38, -1.35, 20.7], [-12.24, -4.23, 22.03], [-4.08, 3.69, 22.31], [-4.14, 0.18, 23.49], [-12.2, -3.36, 24.24], [-3.99, 4.19, 24.5], [-10.28, -6.45, 6.5], [-8.23, -5.45, 6.64], [-10.28, -2.04, 7.56], [-10.28, -5.72, 8.6], [-8.23, -4.55, 8.85], [-8.23, -0.61, 10.24], [-14.4, 0.58, 10.54], [-10.28, -3.15, 11.51], [-8.23, -0.03, 12.49], [-14.4, 1.11, 12.85], [-8.23, -1.79, 14.09], [-10.28, -0.65, 14.45], [-10.28, -4.38, 15.43], [-8.23, -1.26, 16.41], [-10.28, -0.12, 16.77], [-8.23, -3.02, 18.02], [-10.28, -1.88, 18.38], [-10.28, -5.62, 19.36], [-8.23, -2.47, 20.32], [-10.29, -1.29, 20.64], [-8.26, -4.18, 22.03], [-10.27, -2.99, 22.26], [-16.4, -0.03, 23.37], [-8.28, -3.29, 24.27], [-10.33, -2.04, 24.44], [-2.63, 2.06, 44.68], [-13.78, -2.37, 44.41], [-10.85, -3.26, 44.42], [-5.57, 5.97, 43.43], [-7.16, 6.13, 43.19], [-14.43, -1.63, 43.18], [-4.47, 1.84, 42.69], [-1.23, 0.85, 42.7], [-4.38, 4.3, 41.82], [-7.48, 5.23, 41.83], [-11.31, -5.04, 41.38], [-4.1, 2.75, 41.38], [-2.47, 2.58, 41.18], [-4.86, 2.4, 40.05], [-8.12, 3.37, 40.06], [-5.74, 5.42, 39.55], [-2.79, 1.56, 38.37], [-13.95, -2.26, 37.88], [-10.69, -3.23, 37.86], [-6.07, 4.34, 36.79], [-7.48, 5.16, 36.55], [-4.44, 4.24, 36.55], [-4.12, 2.69, 36.1], [-11.34, -5.09, 36.09], [-14.43, -1.66, 35.25], [-7.21, 6.11, 35.24], [-1.36, 0.81, 34.79], [-4.39, 1.73, 34.79], [-2.99, 0.91, 34.54], [-4.87, 2.47, 33.48], [-8.12, 3.44, 33.46], [-5.87, 4.99, 32.97], [-2.66, 1.99, 31.79], [-14.07, -2.38, 31.39], [-10.69, -3.31, 31.34], [-5.65, 6.05, 30.25], [-1.12, -0.68, 30.09], [-14.5, -1.61, 30.08], [-4.42, 1.71, 29.16], [-1.42, 0.86, 29.62], [-4.49, 4.31, 28.78], [-7.72, 5.23, 28.83], [-11.36, -4.98, 28.35], [-3.95, 2.9, 28.14], [-12.61, -3.95, 28.26], [-4.53, 2.9, 26.67], [-7.92, 3.62, 26.83], [-5.93, 5.65, 26.85], [-4.0, -2.5, 44.68], [-4.87, -0.09, 44.41], [-1.94, -0.98, 44.42], [-6.94, 1.4, 43.43], [-8.53, 1.56, 43.19], [-5.52, 0.65, 43.18], [-5.84, -2.73, 42.69], [-8.77, 3.13, 42.7], [-5.75, -0.27, 41.82], [-8.85, 0.66, 41.83], [-8.56, 4.09, 41.38], [-5.47, -1.82, 41.38], [-3.84, -1.99, 41.18], [-6.23, -2.17, 40.05], [-9.49, -1.2, 40.06], [-7.11, 0.85, 39.55], [-10.33, 3.85, 38.37], [-5.04, 0.02, 37.88], [-1.78, -0.95, 37.86], [-7.44, -0.23, 36.79], [-8.85, 0.59, 36.55], [-5.82, -0.33, 36.55], [-5.49, -1.88, 36.1], [-8.6, 4.05, 36.09], [-5.52, 0.62, 35.25], [-8.58, 1.55, 35.24], [-8.9, 3.1, 34.79], [-5.77, -2.83, 34.79], [-10.53, 3.2, 34.54], [-6.24, -2.09, 33.48], [-9.49, -1.12, 33.46], [-7.24, 0.42, 32.97], [-4.03, -2.58, 31.79], [-5.09, -0.05, 31.05], [-1.86, -1.0, 31.44], [-6.93, 1.49, 29.84], [-8.57, 1.43, 29.7], [-5.54, 0.63, 29.7], [-5.78, -2.77, 29.46], [-9.0, 2.98, 29.29], [-5.8, -0.36, 28.4], [-8.87, 0.49, 28.37], [-8.7, 4.09, 28.14], [-5.53, -1.95, 28.06], [-3.93, -2.04, 27.76], [-6.42, -2.43, 26.84], [-9.71, -1.6, 26.8], [-6.62, 1.41, 26.12], [-11.54, -0.22, 44.68], [-12.41, 2.2, 44.41], [-9.48, 1.3, 44.42], [-8.31, -3.17, 43.43], [-9.91, -3.01, 43.19], [-6.89, -3.91, 43.18], [-13.38, -0.44, 42.69], [-10.14, -1.43, 42.7], [-13.29, 2.02, 41.82], [-10.22, -3.9, 41.83], [-9.94, -0.48, 41.38], [-13.01, 0.46, 41.38], [-11.38, 0.29, 41.18], [-13.78, 0.11, 40.05], [-10.86, -5.77, 40.06], [-8.48, -3.71, 39.55], [-11.7, -0.72, 38.37], [-12.58, 2.3, 37.88], [-9.32, 1.33, 37.86], [-8.81, -4.8, 36.79], [-10.22, -3.98, 36.55], [-13.36, 1.95, 36.55], [-13.03, 0.41, 36.1], [-9.97, -0.52, 36.09], [-6.89, -3.94, 35.25], [-9.95, -3.02, 35.24], [-10.27, -1.47, 34.79], [-13.31, -0.55, 34.79], [-11.9, -1.37, 34.54], [-13.78, 0.19, 33.48], [-10.86, -5.69, 33.46], [-8.61, -4.14, 32.97], [-11.57, -0.29, 31.79], [-12.4, 2.25, 31.33], [-9.25, 1.04, 31.07], [-8.22, -3.2, 30.34], [-9.84, -3.02, 30.04], [-6.79, -3.94, 30.01], [-13.33, -0.53, 29.68], [-10.1, -1.51, 29.49], [-13.2, 1.89, 28.75], [-10.09, -4.06, 28.81], [-10.0, -0.68, 28.07], [-12.98, 0.31, 28.31], [-11.42, 0.12, 27.99], [-13.98, -0.02, 27.13], [-10.91, -5.74, 27.05], [-8.55, -4.36, 26.54]], "largest_force_eV_per_A": 0.034}, "run_times": ["structure search with the learned potential PET-MAD and D3 (244 atoms): 1,127 s on 16 vCPUs (AMD EPYC).", "r²SCAN+rVV10 potentials and edges of a bulk crystal in our DFT code, 2 runs (5 to 32 atoms): 6 to 9 s each on 16 vCPUs (AMD EPYC).", "HSE06 band edges of a bulk crystal in our DFT code (5 atoms): 17 s on 16 vCPUs (Intel Xeon).", "HSE06 band edges of a bulk crystal in our DFT code (32 atoms): 20 s on 60 vCPUs (Intel Xeon).", "r²SCAN+rVV10 relaxation of a slab in our DFT code, 3 runs (100 to 244 atoms): 57 to 1,749 s each on 16 vCPUs (AMD EPYC, Intel Xeon).", "r²SCAN+rVV10 single point of a slab in our DFT code, 3 runs (100 to 244 atoms): 22 to 363 s each on 16 vCPUs (AMD EPYC, Intel Xeon)."]}